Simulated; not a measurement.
{"material": "C2/c LaNbO₄(110) on Pnnm RuSb₂(010)", "family": "junctions of semiconductors and insulators", "design": {"substrate": "RuSb2", "film": "LaNbO4", "fit": 1}, "method": "One abrupt interface between two stoichiometric slabs in vacuum, at 0 K, with the film strained to the substrate. Indices are on the axes of each space group's standard setting. Each crystal was relaxed beforehand in r²SCAN+rVV10 in VASP. The learned potential PET-MAD ranked its faces and endings, and with D3 chose the arrangement, and but for magnetic metals and some other magnets set the film's thinning and inner displacements and each slab's far face, which DFT holds as they are. r²SCAN+rVV10 in our DFT code (PAW, 480 eV, dipole correction) relaxed up to 6 Å on each side of the interface, and the same atoms of each slab alone, for up to three pairs of endings. The values are those of the pair with the highest work of separation less the cost of its two cuts, which is the potential's less what the bare slabs gain in DFT. Band edges are those of the unstrained bulk crystals in HSE06, plus any spin–orbit shift from r²SCAN in VASP, lined up by the atoms' potentials in each slab's middle, and followed to the interface along any field there.", "check_against_measurements": {"summary": "The valence offsets were compared with published measurements on 103 pairs, whatever face was measured, and the conduction offsets on 40, many of them derived from measured gaps. They were 0.91 and 0.93 eV off (root mean square). Half of the valence offsets were within 0.38 eV, but 19 missed by over 1 eV, and the worst by 3.9 eV. Sorted afterwards, those with a face that is said to be made neutral by a partly filled plane, or with a warning of a field, did no better than predicting no change, and those with a gap of over 6 eV were about 1.2 eV off. The work and the dipole are unchecked. About a fifth of the library was added after this comparison: most of its magnets, ordered alloys and semimetals, every crystal of over 24 atoms, and those with Pr, Nd or a noble gas.", "properties": {"valence offset": {"bar": "missed, with a mean error in a change of 0.92 eV, against a bar of 0.35 and 1.76 for predicting no change", "least_change_taken_as_resolved": "0.95 eV"}, "conduction offset": {"bar": "missed, with a mean error in a change of 0.70 eV, against a bar of 0.35 and 1.42 for predicting no change", "least_change_taken_as_resolved": "0.95 eV"}}}, "known_limit": "Our DFT code often warns that a k-mesh, which is shifted off Γ, lacks the crystal's symmetry. For 107 bulk crystals with that warning, the HSE06 gaps were within 0.1 eV of VASP's. Its effect on the slabs is untested.", "warnings": ["Nothing tests how far the two crystals would react in time, or whether this interface could be grown. Other faces, endings or oxygen contents can give very different values."], "caution": "Some of these results are doubtful; see the notes after them.", "substrate": {"formula": "RuSb2", "space_group": "Pnnm", "lattice_lengths_A": [5.96, 6.696, 3.201], "face": "(010)", "cells_in_the_ending": 1, "outer_planes_before_relaxing": "Sb, Ru at 0.9 Å, Sb at 1.9 Å", "on_the_relaxed_bare_face": "each element's outermost atom lies at a depth of 0.0 Å for Sb and 1.2 Å for Ru", "hse06_gap_eV": 0.52, "r2scan_rvv10_gap_without_spin_orbit_coupling_eV": 0.17, "spin_orbit_coupling_included": true, "bare_ionisation_energy_eV": 5.34, "bare_electron_affinity_eV": 4.82}, "film": {"formula": "LaNbO4", "space_group": "C2/c", "lattice_lengths_A": [7.321, 11.467, 5.193], "face": "(110)", "cells_in_the_ending": 1, "outer_planes_before_relaxing": "LaO, O at 0.5 Å, O at 0.8 Å, NbO at 1.4 Å", "on_the_relaxed_bare_face": "each element's outermost atom lies at a depth of 0.0 Å for O, 0.3 Å for La and 1.3 Å for Nb", "note": "The lattice lengths are the unstrained crystal's, and the bare levels the strained film's.", "hse06_gap_eV": 5.26, "r2scan_rvv10_gap_without_spin_orbit_coupling_eV": 4.21, "spin_orbit_coupling_included": true, "bare_ionisation_energy_eV": 5.8, "bare_electron_affinity_eV": 0.54}, "fit": "3 cells of LaNbO₄(110) on 5 of RuSb₂(010), with [1-12] along [101], in 95.4 Å² and 249 atoms; the film is strained by −1.0% and −2.9% in the plane and +1.8% along its normal", "values": {"valence_offset_eV": -1.17, "conduction_offset_eV": 3.57, "work_of_separation_J_per_m2": 0.39, "shortest_distance_across_A": 2.91, "interface_dipole_eV": -0.71, "alignment": "straddling (type I), with the lower conduction edge in RuSb₂ and the higher valence edge in RuSb₂"}, "standard_errors": {}, "definitions": {"valence_offset_eV": "The film's valence edge less the substrate's.", "conduction_offset_eV": "The film's conduction edge less the substrate's.", "work_of_separation_J_per_m2": "The energy to part the interface into two relaxed slabs, with the film still strained.", "shortest_distance_across_A": "The shortest distance between an atom of the substrate and one of the film.", "interface_dipole_eV": "How far joining raises the film's levels against the substrate's, from where a common vacuum level puts them."}, "search": ["the learned potential PET-MAD, with D3's dispersion, relaxed 32 placings, and has a work of separation of 0.57 J/m² for this one", "RuSb₂ ends, before relaxing and in one cell of its face, in Sb, Ru at 0.9 Å, Sb at 1.9 Å", "LaNbO₄ ends, before relaxing and in one cell of its face, in LaO, O at 0.5 Å, O at 0.8 Å, NbO at 1.4 Å"], "other_endings": [], "bonding": "shortest distance across 2.91 Å (O–Sb, the film's atom first); contacts within 1.17 times their covalent radii and 0.7 Å of both atoms' shortest: La–Sb 3.1 per nm² at 3.36–3.50 Å, La–Ru 1.0 per nm² at 4.01 Å", "structure": {"cell_A": [[3.201, 5.96, 0.0], [-12.805, 5.96, 0.0], [0.0, 0.0, 57.6]], "symbols": "Sb Ru Sb Sb Ru Sb Sb Ru Sb Sb Ru Sb Sb Ru Sb Sb Ru Sb Sb Ru Sb Sb Ru Sb Sb Ru Sb Sb Ru Sb Sb Ru Sb Sb Ru Sb Sb Ru Sb Sb Ru Sb Sb Ru Sb Sb Ru Sb Sb Ru Sb Sb Ru Sb Sb Ru Sb Sb Ru Sb Sb Ru Sb Sb Ru Sb Sb Ru Sb Sb Ru Sb Sb Ru Sb Sb Ru Sb Sb Ru Sb Sb Ru Sb Sb Ru Sb Sb Ru Sb Sb Ru Sb Sb Ru Sb Sb Ru Sb Sb Ru Sb Sb Ru Sb La O O O Nb O O Nb O O O La La O O O Nb O O Nb O O O La La O O O Nb O O Nb O O O La La O O O Nb O O Nb O O O La La O O O Nb O O Nb O O O La La O O O Nb O O Nb O O O La La O O O Nb O O Nb O O O La La O O O Nb O O Nb O O O La La O O O Nb O O Nb O O O La La O O O Nb O O Nb O O O La La O O O Nb O O Nb O O O La La O O O Nb O O Nb O O O La", "substrate_atoms": 105, "positions_from_the_learned_potential_A": [[-8.0, 10.06, 6.92], [-9.6, 5.88, 8.06], [-8.0, 7.84, 8.83], [-9.61, 10.82, 10.36], [-8.01, 8.93, 11.28], [-9.6, 7.04, 12.23], [-8.0, 10.02, 13.68], [-9.6, 5.96, 14.63], [-8.0, 7.85, 15.58], [-9.6, 10.83, 17.03], [-8.0, 8.94, 17.98], [-9.6, 7.04, 18.92], [-8.0, 10.02, 20.38], [-9.6, 5.96, 21.33], [-8.0, 7.85, 22.27], [-9.6, 10.83, 23.73], [-8.0, 8.95, 24.68], [-9.59, 7.06, 25.58], [-7.99, 10.05, 27.13], [-9.58, 6.05, 27.89], [-8.01, 7.85, 29.05], [-8.0, 4.1, 6.92], [-6.4, 5.88, 8.06], [-4.8, 7.84, 8.83], [-9.61, 4.86, 10.36], [-4.8, 8.93, 11.28], [-6.4, 7.04, 12.23], [-8.0, 4.06, 13.68], [-6.4, 5.96, 14.63], [-4.8, 7.85, 15.58], [-9.6, 4.87, 17.03], [-4.8, 8.94, 17.98], [-6.4, 7.04, 18.92], [-8.0, 4.06, 20.38], [-6.4, 5.96, 21.33], [-4.8, 7.85, 22.27], [-9.6, 4.87, 23.73], [-4.8, 8.94, 24.68], [-6.4, 7.05, 25.59], [-8.0, 4.07, 27.11], [-6.43, 6.03, 27.9], [-4.81, 7.81, 29.0], [-4.8, 4.1, 6.92], [-3.2, 5.88, 8.06], [-1.6, 7.84, 8.83], [-6.4, 4.86, 10.36], [-4.8, 2.97, 11.28], [-3.2, 7.04, 12.23], [-4.8, 4.06, 13.68], [-3.2, 5.96, 14.63], [-1.6, 7.85, 15.58], [-6.4, 4.87, 17.03], [-4.8, 2.98, 17.98], [-3.2, 7.04, 18.92], [-4.8, 4.06, 20.38], [-3.2, 5.96, 21.33], [-1.6, 7.85, 22.27], [-6.4, 4.87, 23.73], [-4.81, 2.99, 24.69], [-3.2, 7.05, 25.6], [-4.81, 4.1, 27.12], [-3.2, 6.03, 27.93], [-1.61, 7.82, 29.03], [1.6, 4.1, 6.92], [-9.6, 11.83, 8.06], [-11.2, 7.84, 8.83], [-0.0, 4.86, 10.36], [-11.21, 8.93, 11.28], [0.0, 1.08, 12.23], [1.6, 4.06, 13.68], [0.0, 0.0, 14.63], [-11.2, 7.85, 15.58], [-0.0, 4.87, 17.03], [1.6, 2.98, 17.98], [0.0, 1.08, 18.92], [1.6, 4.06, 20.38], [0.0, 0.0, 21.33], [-11.2, 7.85, 22.27], [-0.0, 4.87, 23.73], [1.6, 2.99, 24.68], [0.01, 1.1, 25.59], [1.61, 4.14, 27.07], [0.01, 0.1, 27.92], [-11.16, 7.88, 28.88], [-1.6, 4.1, 6.92], [0.0, 5.88, 8.06], [-1.6, 1.88, 8.83], [-3.2, 4.86, 10.36], [-1.6, 2.97, 11.28], [0.0, 7.04, 12.23], [-1.6, 4.06, 13.68], [0.0, 5.96, 14.63], [-1.6, 1.9, 15.58], [-3.2, 4.87, 17.03], [-1.6, 2.98, 17.98], [0.0, 7.04, 18.92], [-1.6, 4.06, 20.38], [0.0, 5.96, 21.33], [-1.6, 1.9, 22.27], [-3.2, 4.87, 23.73], [-1.6, 2.99, 24.68], [-0.0, 7.06, 25.59], [-1.6, 4.09, 27.12], [-0.01, 6.05, 27.9], [-1.63, 1.89, 28.99], [-5.8, 8.12, 50.37], [1.1, 2.51, 50.68], [-8.08, 7.49, 50.02], [-9.25, 9.88, 49.69], [-8.39, 5.75, 49.36], [-3.87, 7.91, 49.08], [-6.53, 8.97, 48.43], [-8.42, 8.99, 48.23], [-10.77, 8.91, 47.8], [-8.67, 7.34, 47.31], [-8.54, 10.3, 46.92], [-4.6, 8.65, 46.84], [-7.33, 6.29, 45.53], [-6.61, 8.6, 45.46], [-3.31, 7.63, 44.99], [-10.81, 8.01, 44.67], [-6.8, 9.91, 44.16], [-8.64, 9.95, 43.94], [-8.12, 7.2, 43.37], [-9.95, 7.23, 43.14], [-5.94, 9.12, 42.63], [-3.84, 7.52, 42.31], [-10.15, 8.54, 41.84], [-6.22, 6.88, 41.78], [-8.95, 4.53, 40.45], [-8.22, 6.85, 40.39], [-8.13, 9.85, 39.91], [-6.02, 8.24, 39.59], [-8.41, 8.15, 39.08], [-10.25, 8.2, 38.86], [-3.33, 7.42, 38.29], [-5.17, 7.46, 38.07], [-7.56, 7.37, 37.56], [-8.65, 9.74, 37.24], [-5.36, 8.77, 36.77], [-11.03, 9.08, 36.66], [-7.36, 8.71, 35.37], [-3.42, 7.06, 35.32], [-9.67, 7.97, 35.01], [-7.54, 6.44, 34.5], [-9.96, 6.37, 34.02], [-5.44, 8.35, 33.81], [-8.11, 9.44, 33.16], [-9.98, 9.64, 32.87], [-9.09, 5.48, 32.6], [-10.28, 7.85, 32.32], [-6.75, 6.89, 31.61], [-6.19, 9.25, 31.8], [-12.2, 6.13, 50.37], [-2.1, 6.48, 50.68], [1.52, 5.51, 50.02], [-2.85, 1.93, 49.69], [1.22, 3.76, 49.36], [-10.27, 5.92, 49.08], [-0.13, 1.03, 48.43], [-2.02, 1.04, 48.23], [-1.17, 6.92, 47.8], [0.94, 5.35, 47.31], [-2.14, 2.35, 46.92], [-11.0, 6.67, 46.84], [2.27, 4.3, 45.53], [-0.2, 0.66, 45.46], [-9.71, 5.64, 44.99], [-1.2, 6.03, 44.67], [-0.4, 1.96, 44.16], [-2.23, 2.01, 43.94], [1.48, 5.21, 43.37], [-0.35, 5.24, 43.14], [0.46, 1.18, 42.63], [-10.24, 5.53, 42.31], [-0.54, 6.55, 41.84], [-9.42, 10.85, 41.78], [0.66, 2.54, 40.45], [1.38, 4.86, 40.39], [-1.72, 1.9, 39.91], [-12.42, 6.26, 39.59], [1.19, 6.16, 39.08], [-0.65, 6.21, 38.86], [-9.73, 5.44, 38.29], [-11.57, 5.47, 38.07], [2.04, 5.38, 37.56], [-2.25, 1.79, 37.24], [-11.76, 6.78, 36.77], [-1.42, 7.1, 36.66], [-0.96, 0.77, 35.36], [-9.81, 5.05, 35.33], [-0.08, 6.02, 34.92], [2.07, 4.47, 34.46], [-0.37, 4.39, 33.96], [-11.83, 6.34, 33.85], [-1.71, 1.54, 33.15], [-3.59, 1.7, 32.89], [0.53, 3.54, 32.54], [-0.67, 5.92, 32.2], [-9.87, 10.86, 31.52], [0.24, 1.29, 31.83], [-2.6, 4.14, 50.37], [-8.5, 4.49, 50.68], [-4.88, 3.52, 50.02], [-6.05, 5.9, 49.69], [-1.98, 7.73, 49.36], [-0.67, 3.93, 49.08], [-3.33, 5.0, 48.43], [-5.22, 5.02, 48.23], [-7.57, 4.93, 47.8], [-5.47, 3.37, 47.31], [-5.34, 6.33, 46.92], [-1.4, 4.68, 46.84], [-4.13, 2.31, 45.53], [-3.4, 4.63, 45.46], [-0.11, 3.66, 44.99], [-7.6, 4.04, 44.67], [-3.6, 5.93, 44.16], [-5.43, 5.98, 43.94], [-4.92, 3.22, 43.37], [-6.75, 3.26, 43.14], [-2.74, 5.15, 42.63], [-0.64, 3.55, 42.31], [-6.95, 4.56, 41.84], [-3.02, 2.91, 41.78], [-2.54, 6.52, 40.45], [-5.02, 2.87, 40.39], [-4.92, 5.87, 39.91], [-2.82, 4.27, 39.59], [-5.21, 4.18, 39.08], [-7.05, 4.22, 38.86], [-0.13, 3.45, 38.29], [-1.96, 3.49, 38.07], [-4.36, 3.39, 37.56], [-5.45, 5.76, 37.24], [-2.16, 4.79, 36.77], [-7.82, 5.11, 36.67], [-4.14, 4.75, 35.34], [-0.22, 3.08, 35.28], [-6.47, 4.04, 34.92], [-4.33, 2.48, 34.5], [-3.58, 8.37, 33.99], [-2.23, 4.42, 33.76], [-4.88, 5.49, 33.12], [-6.78, 5.63, 32.92], [-2.68, 7.48, 32.59], [-7.08, 3.88, 32.26], [-3.56, 3.0, 31.6], [-2.96, 5.31, 31.72]], "relaxed_positions_A": [[-8.0, 10.06, 6.92], [-9.6, 5.88, 8.06], [-8.0, 7.84, 8.83], [-9.61, 10.82, 10.36], [-8.01, 8.93, 11.28], [-9.6, 7.04, 12.23], [-8.0, 10.02, 13.68], [-9.6, 5.96, 14.63], [-8.0, 7.85, 15.58], [-9.6, 10.83, 17.03], [-8.0, 8.94, 17.98], [-9.6, 7.04, 18.92], [-8.0, 10.02, 20.38], [-9.6, 5.96, 21.33], [-8.0, 7.85, 22.27], [-9.6, 10.83, 23.73], [-8.0, 8.95, 24.68], [-9.6, 7.07, 25.6], [-8.0, 10.0, 27.13], [-9.6, 6.03, 27.88], [-8.01, 7.78, 29.11], [-8.0, 4.1, 6.92], [-6.4, 5.88, 8.06], [-4.8, 7.84, 8.83], [-9.61, 4.86, 10.36], [-4.8, 8.93, 11.28], [-6.4, 7.04, 12.23], [-8.0, 4.06, 13.68], [-6.4, 5.96, 14.63], [-4.8, 7.85, 15.58], [-9.6, 4.87, 17.03], [-4.8, 8.94, 17.98], [-6.4, 7.04, 18.92], [-8.0, 4.06, 20.38], [-6.4, 5.96, 21.33], [-4.8, 7.85, 22.27], [-9.6, 4.87, 23.73], [-4.8, 8.95, 24.67], [-6.41, 7.06, 25.61], [-8.02, 4.07, 27.08], [-6.42, 6.01, 27.9], [-4.81, 7.82, 28.96], [-4.8, 4.1, 6.92], [-3.2, 5.88, 8.06], [-1.6, 7.84, 8.83], [-6.4, 4.86, 10.36], [-4.8, 2.97, 11.28], [-3.2, 7.04, 12.23], [-4.8, 4.06, 13.68], [-3.2, 5.96, 14.63], [-1.6, 7.85, 15.58], [-6.4, 4.87, 17.03], [-4.8, 2.98, 17.98], [-3.2, 7.04, 18.92], [-4.8, 4.06, 20.38], [-3.2, 5.96, 21.33], [-1.6, 7.85, 22.27], [-6.4, 4.87, 23.73], [-4.8, 2.99, 24.69], [-3.2, 7.07, 25.61], [-4.81, 4.06, 27.13], [-3.21, 6.01, 27.89], [-1.63, 7.78, 29.09], [1.6, 4.1, 6.92], [-9.6, 11.83, 8.06], [-11.2, 7.84, 8.83], [-0.0, 4.86, 10.36], [-11.21, 8.93, 11.28], [0.0, 1.08, 12.23], [1.6, 4.06, 13.68], [0.0, 0.0, 14.63], [-11.2, 7.85, 15.58], [0.0, 4.87, 17.03], [1.6, 2.98, 17.98], [0.0, 1.08, 18.92], [1.6, 4.06, 20.38], [0.0, 0.0, 21.33], [-11.2, 7.85, 22.27], [0.0, 4.87, 23.73], [1.6, 3.0, 24.67], [0.0, 1.11, 25.6], [1.59, 4.11, 27.06], [0.01, 0.05, 27.88], [-11.18, 7.87, 28.91], [-1.6, 4.1, 6.92], [0.0, 5.88, 8.06], [-1.6, 1.88, 8.83], [-3.2, 4.86, 10.36], [-1.6, 2.97, 11.28], [0.0, 7.04, 12.23], [-1.6, 4.06, 13.68], [0.0, 5.96, 14.63], [-1.6, 1.9, 15.58], [-3.2, 4.87, 17.03], [-1.6, 2.98, 17.98], [0.0, 7.04, 18.92], [-1.6, 4.06, 20.38], [0.0, 5.96, 21.33], [-1.6, 1.9, 22.27], [-3.2, 4.87, 23.73], [-1.6, 2.99, 24.68], [-0.0, 7.07, 25.62], [-1.6, 4.07, 27.1], [-0.02, 6.05, 27.91], [-1.6, 1.87, 28.99], [-5.8, 8.11, 50.38], [1.1, 2.5, 50.69], [-8.08, 7.49, 50.03], [-9.25, 9.87, 49.7], [-8.38, 5.74, 49.37], [-3.87, 7.9, 49.09], [-6.53, 8.97, 48.44], [-8.42, 8.99, 48.24], [-10.77, 8.9, 47.81], [-8.67, 7.33, 47.33], [-8.54, 10.29, 46.93], [-4.6, 8.65, 46.85], [-7.33, 6.28, 45.54], [-6.6, 8.6, 45.48], [-3.31, 7.63, 45.0], [-10.8, 8.01, 44.68], [-6.8, 9.9, 44.17], [-8.63, 9.95, 43.95], [-8.12, 7.19, 43.38], [-9.95, 7.23, 43.16], [-5.94, 9.12, 42.65], [-3.84, 7.52, 42.33], [-10.15, 8.53, 41.86], [-6.22, 6.87, 41.79], [-8.94, 4.52, 40.46], [-8.22, 6.84, 40.4], [-8.12, 9.84, 39.92], [-6.02, 8.24, 39.61], [-8.41, 8.15, 39.1], [-10.25, 8.19, 38.87], [-3.33, 7.42, 38.3], [-5.16, 7.45, 38.08], [-7.56, 7.36, 37.57], [-8.65, 9.73, 37.25], [-5.36, 8.76, 36.78], [-11.02, 9.08, 36.7], [-7.36, 8.71, 35.4], [-3.41, 7.05, 35.31], [-9.69, 8.03, 34.94], [-7.59, 6.47, 34.44], [-9.91, 6.39, 34.01], [-5.41, 8.32, 33.81], [-8.11, 9.46, 33.15], [-9.99, 9.62, 32.87], [-9.06, 5.49, 32.54], [-10.25, 7.84, 32.28], [-6.69, 6.82, 31.52], [-6.16, 9.24, 31.87], [-12.2, 6.13, 50.38], [-2.1, 6.48, 50.69], [1.52, 5.5, 50.03], [-2.85, 1.92, 49.7], [1.22, 3.76, 49.37], [-10.27, 5.92, 49.09], [-0.13, 1.02, 48.44], [-2.02, 1.04, 48.24], [-1.17, 6.91, 47.81], [0.94, 5.35, 47.33], [-2.14, 2.35, 46.93], [-11.0, 6.66, 46.85], [2.27, 4.29, 45.54], [-0.2, 0.65, 45.48], [-9.71, 5.64, 45.0], [-1.2, 6.02, 44.68], [-0.4, 1.96, 44.17], [-2.23, 2.0, 43.95], [1.49, 5.2, 43.38], [-0.35, 5.24, 43.16], [0.46, 1.17, 42.65], [-10.24, 5.53, 42.33], [-0.54, 6.55, 41.86], [-9.42, 10.85, 41.79], [0.66, 2.54, 40.46], [1.38, 4.85, 40.4], [-1.72, 1.9, 39.92], [-12.42, 6.25, 39.61], [1.19, 6.16, 39.1], [-0.65, 6.2, 38.87], [-9.73, 5.43, 38.3], [-11.57, 5.47, 38.08], [2.05, 5.38, 37.57], [-2.25, 1.78, 37.25], [-11.76, 6.77, 36.78], [-1.42, 7.09, 36.7], [-0.96, 0.76, 35.4], [-9.79, 5.05, 35.3], [-0.11, 6.07, 34.87], [2.01, 4.49, 34.42], [-0.32, 4.39, 33.98], [-11.8, 6.33, 33.86], [-1.72, 1.55, 33.16], [-3.6, 1.65, 32.89], [0.54, 3.52, 32.53], [-0.66, 5.87, 32.18], [-9.87, 10.82, 31.49], [0.24, 1.26, 31.9], [-2.59, 4.14, 50.38], [-8.5, 4.49, 50.69], [-4.88, 3.51, 50.03], [-6.05, 5.9, 49.7], [-1.98, 7.73, 49.37], [-0.67, 3.93, 49.09], [-3.33, 5.0, 48.44], [-5.22, 5.01, 48.24], [-7.57, 4.93, 47.81], [-5.47, 3.36, 47.33], [-5.34, 6.32, 46.93], [-1.4, 4.67, 46.85], [-4.13, 2.31, 45.54], [-3.4, 4.63, 45.48], [-0.11, 3.65, 45.0], [-7.6, 4.04, 44.68], [-3.6, 5.93, 44.17], [-5.43, 5.98, 43.95], [-4.92, 3.22, 43.38], [-6.75, 3.25, 43.16], [-2.74, 5.15, 42.65], [-0.63, 3.54, 42.33], [-6.94, 4.56, 41.86], [-3.02, 2.9, 41.79], [-2.54, 6.51, 40.46], [-5.02, 2.87, 40.4], [-4.92, 5.87, 39.92], [-2.82, 4.26, 39.61], [-5.21, 4.17, 39.1], [-7.05, 4.22, 38.87], [-0.13, 3.45, 38.3], [-1.96, 3.48, 38.08], [-4.36, 3.39, 37.57], [-5.45, 5.76, 37.25], [-2.16, 4.79, 36.78], [-7.82, 5.11, 36.71], [-4.15, 4.74, 35.38], [-0.21, 3.08, 35.29], [-6.5, 4.08, 34.88], [-4.4, 2.5, 34.44], [-3.53, 8.36, 33.99], [-2.21, 4.38, 33.78], [-4.88, 5.48, 33.13], [-6.78, 5.61, 32.9], [-2.67, 7.46, 32.55], [-7.06, 3.85, 32.24], [-3.54, 2.89, 31.52], [-2.96, 5.25, 31.82]], "largest_force_eV_per_A": 0.014}, "notes_on_the_results": {"warnings": ["The joined cell has next to no gap in r²SCAN, so the offsets depend on how the states there are filled."]}, "run_times": ["structure search with the learned potential PET-MAD and D3 (249 atoms): 379 s on 16 vCPUs (AMD EPYC).", "r²SCAN+rVV10 potentials and edges of a bulk crystal in our DFT code, 2 runs (6 to 12 atoms): 5 to 7 s each on 16 vCPUs (AMD EPYC).", "HSE06 band edges of a bulk crystal in our DFT code, 2 runs (6 to 12 atoms): 18 to 38 s each on 16 vCPUs (Intel Xeon).", "r²SCAN+rVV10 relaxation of a slab in our DFT code (249 atoms): 2,491 s on 60 vCPUs (Intel Xeon).", "r²SCAN+rVV10 single point of a slab in our DFT code (249 atoms): 446 s on 60 vCPUs (AMD EPYC).", "r²SCAN+rVV10 relaxation of a slab in our DFT code, 2 runs (105 to 144 atoms): 228 to 475 s each on 16 vCPUs (AMD EPYC, Intel Xeon).", "r²SCAN+rVV10 single point of a slab in our DFT code, 2 runs (105 to 144 atoms): 148 to 488 s each on 16 vCPUs (Intel Xeon)."]}